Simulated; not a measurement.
{"property": "how strain changes a point defect's energies", "host": "bixbyite Y2O3", "formula": "Y2O3", "defect": "F on a site of O", "symbol": "F_O", "method": "Plane-wave PAW DFT, in a supercell of 160 sites with one k-point away from Γ, Gaussian smearing of 0.01 eV and no symmetry, at 0 K and without vibrations, dispersion or spin–orbit coupling. Each charge starts from its own lowest site, structure and spin, which a search of many sites, rebonded shapes and random moves had found in r²SCAN and HSE06, without strain and with an older build. HSE06 relaxed the atoms to 0.005 eV/Å without strain, and to 0.01 at each strain of the series. DD-r²SCAN and r²SCAN each moved the atoms again, without strain. Each method has its own lattice and elastic constants, and its cutoff's middle is 510 eV in HSE06, 570 eV in DD-r²SCAN and 570 eV in r²SCAN. DD-r²SCAN is a dielectric-dependent global hybrid on r²SCAN, whose 26.7% of exact exchange is the inverse of r²SCAN's optical permittivity. Each relaxed cell was searched for lower electronic states. A strained one starts from the unstrained structure and magnetic order, so another form may come lower under strain. Dipoles come from the stress less the perfect supercell's, averaged over the defect's own symmetry. Charged formation energies have Kumagai and Oba's correction, with r²SCAN's static permittivity and its slope in the strain. Their dipoles take the band edge's own slope, in place of the program's estimated offset.", "known_error": "Against measurements, and as a share of their mean size, HSE06 missed the volumes of 12 dopants in Si, Ge, GaAs and diamond by 20% on average, the pressure shifts of 16 levels in Si, Ge, GaAs and InP by 19%, and the traceless dipoles of 6 defects in Si and diamond by 26%, with every clear sign right. Most of those levels' shifts are largely the band's own. No other host was checked, and so no oxide or nitride.", "definitions": "Strain and stress are positive in tension. The conventional cell's a lies along x and its b in the plane of x and y, and tensors are listed as xx, yy, zz, yz, xz and xy. The elastic dipole is minus the formation energy's slope in the strain, with the atoms' chemical potentials fixed. The relaxation volume is that energy's slope in the pressure, where 1 Å³ is 6.24 meV/GPa. It's the crystal's change of volume at a fixed number of sites. An atom's listed neighbours are only its nearest, and may leave out bonds that are over about a tenth longer. A charged defect's values depend on where its electrons go, and have the Fermi level tied to the valence band's top unless they name the conduction band. Where a strain splits either edge, dipoles and slopes take its mean, while the series takes the highest valence state and the lowest conduction one. Under biaxial strain the crystal is a film on the named plane with a free face, and under uniaxial stress a bar along the named direction with free sides, both by linear elasticity. Slopes are for the printed orientation under each equivalent plane or direction. The series takes at each sign the one that lowers the energy most, as if the defect could turn. Each charge is oriented and turned by itself, so the difference of two charges' printed slopes needn't be a level's. The values hold only for the printed form and its copies under the host's symmetry. Any form on an unlike site or along an unlike bond wasn't strained, though it can lie close in energy and have slopes of the other sign.", "notes": [], "host_crystal": {"space_group": "Ia-3", "a_b_c_Å": {"HSE06": [10.587, 10.587, 10.587], "DD-r²SCAN": [10.566, 10.566, 10.566], "r²SCAN": [10.609, 10.609, 10.609]}, "volume_per_atom_Å3": {"HSE06": 14.83, "DD-r²SCAN": 14.75, "r²SCAN": 14.93}, "bulk_modulus_GPa": {"HSE06": 149, "DD-r²SCAN": 156, "r²SCAN": 149}, "elastic_constants_in_HSE06_GPa": {"C11": 226, "C12": 110, "C44": 76}, "band_gap_eV": {"HSE06": 5.69, "DD-r²SCAN": 6.87, "r²SCAN": 4.67}, "gap_under_pressure_meV_per_GPa": {"HSE06": 28.9, "DD-r²SCAN": 29.2, "r²SCAN": 27.2}, "dipole_to_add_per_unit_charge_for_the_conduction_band_in_HSE06_eV": [4.3, 4.3, 4.3, 0.0, 0.0, 0.0]}, "states": [{"charge": 1, "net_spin_μB": 0, "structure_in_HSE06": {"point_group_within_0.1_Å": "1", "in_words": "One F has 4 Y at 2.34 to 2.48 Å, and lies on a site of O, which in the perfect crystal has 4 neighbours at a mean 2.28 Å.", "nearest_atoms_Å": ["F 0.00 0.00 0.00", "Y -1.06 1.72 1.18", "Y 1.73 -1.44 0.80", "Y -1.04 -1.44 -1.62", "Y 1.35 1.34 -1.59"]}, "Bader_charges_and_volumes_in_HSE06": "F -0.87 e and 14.2 Å³; the perfect host's O -1.49 e and 16.2 Å³; the perfect host's Y +2.23 e and 12.8 Å³", "elastic_dipole_eV": {"HSE06": [0.8, 1.5, 0.8, 0.1, 0.6, -0.1], "DD-r²SCAN": [0.6, 1.2, 0.6, 0.1, 0.6, 0.0], "r²SCAN": [0.7, 1.3, 0.7, 0.1, 0.6, 0.0]}, "relaxation_volume_Å3": {"HSE06": 1.1, "DD-r²SCAN": 0.8, "r²SCAN": 1.0}, "relaxation_volume_with_the_Fermi_level_at_the_conduction_band_Å3": {"HSE06": 5.8, "DD-r²SCAN": 5.5, "r²SCAN": 5.3}, "slopes_of_the_formation_energy": {"meV_per_%_of_biaxial_strain": {"(0 0 1), (1 0 0)": {"HSE06": -15, "DD-r²SCAN": -12, "r²SCAN": -13}, "(0 1 0)": {"HSE06": -2, "DD-r²SCAN": -1, "r²SCAN": -2}}, "meV_per_%_of_strain_under_uniaxial_stress": {"[1 1 0], [0 1 -1]": {"HSE06": -5, "DD-r²SCAN": -5, "r²SCAN": -5}, "[1 -1 0], [1 0 1], [0 1 1]": {"HSE06": -8, "DD-r²SCAN": -6, "r²SCAN": -6}, "[1 0 -1]": {"HSE06": 6, "DD-r²SCAN": 7, "r²SCAN": 7}}}}, {"charge": -1, "net_spin_μB": 0, "structure_in_HSE06": {"point_group_within_0.1_Å": "1", "in_words": "One F lies between the sites, with 4 Y at 2.29 to 2.40 Å and 5 O at 2.56 to 2.63 Å. A site of O, which in the perfect crystal has 4 neighbours at a mean 2.28 Å, is empty, with 4 Y at 2.24 to 2.35 Å from its middle.", "nearest_atoms_Å": ["F 0.03 0.03 1.19", "Y 1.55 -1.17 -0.08", "Y -1.35 1.40 -0.03", "Y -1.44 -0.90 -2.83", "Y 1.25 1.47 -2.48", "Y -1.33 -1.49 2.43", "Y 1.19 1.39 2.79", "O 0.01 -2.51 0.88", "O 2.55 0.46 1.25", "O 0.10 2.63 1.25", "O -2.58 0.07 1.38", "O -0.40 0.07 3.78"]}, "elastic_dipole_eV": {"HSE06": [6.3, 5.9, 5.2, 0.4, -0.1, 0.0], "DD-r²SCAN": [6.3, 5.8, 5.2, 0.4, -0.1, 0.0], "r²SCAN": [6.1, 5.8, 4.9, 0.4, -0.1, 0.0]}, "relaxation_volume_Å3": {"HSE06": 6.2, "DD-r²SCAN": 5.9, "r²SCAN": 6.0}, "relaxation_volume_with_the_Fermi_level_at_the_conduction_band_Å3": {"HSE06": 1.6, "DD-r²SCAN": 1.3, "r²SCAN": 1.7}, "slopes_of_the_formation_energy": {"meV_per_%_of_biaxial_strain": {"(0 0 1)": {"HSE06": -71, "DD-r²SCAN": -69, "r²SCAN": -69}, "(0 1 0)": {"HSE06": -57, "DD-r²SCAN": -57, "r²SCAN": -52}, "(1 0 0)": {"HSE06": -49, "DD-r²SCAN": -47, "r²SCAN": -46}}, "meV_per_%_of_strain_under_uniaxial_stress": {"[1 1 0]": {"HSE06": -28, "DD-r²SCAN": -28, "r²SCAN": -27}, "[1 -1 0]": {"HSE06": -29, "DD-r²SCAN": -28, "r²SCAN": -28}, "[1 0 -1], [0 1 1]": {"HSE06": -24, "DD-r²SCAN": -24, "r²SCAN": -23}, "[1 0 1]": {"HSE06": -22, "DD-r²SCAN": -22, "r²SCAN": -19}, "[0 1 -1]": {"HSE06": -15, "DD-r²SCAN": -14, "r²SCAN": -14}}}}], "levels": [{"transition": "(+1/-1)", "above_the_valence_band_eV": {"HSE06": 5.1, "DD-r²SCAN": 5.84, "r²SCAN": 4.31}, "growth_of_its_distance_from_the_valence_band_meV_per_GPa": {"HSE06": 16, "DD-r²SCAN": 16, "r²SCAN": 16}, "growth_of_its_distance_from_the_conduction_band_meV_per_GPa": {"HSE06": 13, "DD-r²SCAN": 13, "r²SCAN": 11}}], "agreement_of_the_methods": "Each of the defect's volumes and slopes has 3 methods. Of the 15 that aren't close to zero, they agree on every sign, and their range is a median 6% of the largest size. They agree on the order of the charges' volumes.", "series_in_HSE06": {"hydrostatic_pressure": {"volume_change_%": [-1.5, 0.0, 1.5], "pressure_GPa": [2.31, 0.0, -2.16], "band_gap_eV": [5.75, 5.685, 5.621], "charge_+1": {"change_in_formation_energy_meV": [15, 0, -17], "the_same_at_the_conduction_band_meV": [79, 0, -81], "mean_distance_from_F_to_its_4_nearest_Y_Å": [2.39, 2.405, 2.419]}, "charge_-1": {"change_in_formation_energy_meV": [86, 0, -87], "mean_distance_from_F_to_its_4_nearest_Y_Å": [2.338, 2.349, 2.361]}, "(+1/-1)_above_the_valence_band_eV": [5.135, 5.099, 5.064]}, "biaxial_strain_on_(0 0 1)_unless_another_is_named": {"strain_%": [-2.0, -1.0, 0.0, 1.0, 2.0], "stress_GPa": [-4.82, -2.34, 0.0, 2.22, 4.31], "volume_change_per_unit_strain": 1.02, "band_gap_eV": [5.732, 5.714, 5.685, 5.617, 5.537], "rise_of_the_valence_top_beyond_its_mean_slope_meV": [33, 13, 0, 23, 56], "charge_+1": {"plane": ["(0 1 0)", "(0 1 0)", null, "(0 0 1)", "(0 0 1)"], "change_in_formation_energy_meV": [28, 13, 0, 6, 16], "the_same_at_the_conduction_band_meV": [74, 42, 0, -63, -132], "mean_distance_from_F_to_its_4_nearest_Y_Å": [2.39, 2.397, 2.405, 2.417, 2.43]}, "charge_-1": {"plane": ["(1 0 0)", "(1 0 0)", null, "(0 0 1)", "(0 0 1)"], "change_in_formation_energy_meV": [81, 39, 0, -89, -182], "mean_distance_from_F_to_its_4_nearest_Y_Å": [2.335, 2.342, 2.349, 2.358, 2.367]}, "(+1/-1)_above_the_valence_band_eV": [5.126, 5.112, 5.099, 5.052, 5.0]}, "uniaxial_stress_along_[1 1 0]_unless_another_is_named": {"strain_%": [-1.0, 0.0, 1.0], "stress_GPa": [-1.86, 0.0, 1.8], "volume_change_per_unit_strain": 0.41, "band_gap_eV": [5.696, 5.685, 5.658], "rise_of_the_valence_top_beyond_its_mean_slope_meV": [5, 0, 8], "charge_+1": {"direction": ["[1 0 -1]", null, "[1 0 1]"], "change_in_formation_energy_meV": [-1, 0, -1], "the_same_at_the_conduction_band_meV": [9, 0, -28], "mean_distance_from_F_to_its_4_nearest_Y_Å": [2.401, 2.405, 2.407]}, "charge_-1": {"direction": ["[0 1 -1]", null, "[1 -1 0]"], "change_in_formation_energy_meV": [9, 0, -38], "mean_distance_from_F_to_its_4_nearest_Y_Å": [2.346, 2.349, 2.353]}, "(+1/-1)_above_the_valence_band_eV": [5.105, 5.099, 5.081]}}, "run_times": ["HSE06 relaxation and search for lower states of the perfect supercell, in the DFT code (160 atoms): 39 s on one H200.", "HSE06 relaxation and search for lower states, in the DFT code, 2 runs (160 atoms): 39 to 62 s each on one H200.", "HSE06 relaxations and searches for lower states under strain of the perfect supercell, in the DFT code, 5 runs (160 atoms): 66 to 134 s each on one H200.", "HSE06 relaxations and searches for lower states under strain of the perfect supercell, in the DFT code, 3 runs (160 atoms): 72 to 123 s each on one H100.", "HSE06 relaxations and searches for lower states under strain, in the DFT code, 2 runs (160 atoms): 249 to 313 s each on one H200.", "DD-r²SCAN relaxation and search for lower states of the perfect supercell, in the DFT code (160 atoms): 51 s on one H200.", "DD-r²SCAN relaxation and search for lower states, in the DFT code, 2 runs (160 atoms): 64 to 90 s each on one H200.", "r²SCAN relaxation and search for lower states of the perfect supercell, in the DFT code (160 atoms): 117 s on 16 vCPUs (AMD EPYC).", "r²SCAN relaxation and search for lower states, in the DFT code, 2 runs (160 atoms): 204 to 434 s each on 16 vCPUs (AMD EPYC)."]}